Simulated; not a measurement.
{"material": "P4₃2₁2 ZnP₂(001) on R-3 MnTiO₃(10-14)", "family": "junctions of semiconductors and insulators", "design": {"substrate": "MnTiO3", "film": "ZnP2", "fit": 1}, "method": "One abrupt interface between two stoichiometric slabs in vacuum, at 0 K, with the film strained to the substrate. Indices are on the axes of each space group's standard setting. Each crystal was relaxed beforehand in r²SCAN+rVV10 in VASP. The learned potential PET-MAD ranked its faces and endings, and with D3 chose the arrangement, and but for magnetic metals and some other magnets set the film's thinning and inner displacements and each slab's far face, which DFT holds as they are. r²SCAN+rVV10 in our DFT code (PAW, 480 eV, dipole correction) relaxed up to 6 Å on each side of the interface, and the same atoms of each slab alone, for up to three pairs of endings. The values are those of the pair with the highest work of separation less the cost of its two cuts, which is the potential's less what the bare slabs gain in DFT. Band edges are those of the unstrained bulk crystals in HSE06, plus any spin–orbit shift from r²SCAN in VASP, lined up by the atoms' potentials in each slab's middle, and followed to the interface along any field there.", "check_against_measurements": {"summary": "The valence offsets were compared with published measurements on 103 pairs, whatever face was measured, and the conduction offsets on 40, many of them derived from measured gaps. They were 0.91 and 0.93 eV off (root mean square). Half of the valence offsets were within 0.38 eV, but 19 missed by over 1 eV, and the worst by 3.9 eV. Sorted afterwards, those with a face that is said to be made neutral by a partly filled plane, or with a warning of a field, did no better than predicting no change, and those with a gap of over 6 eV were about 1.2 eV off. The work and the dipole are unchecked. About a fifth of the library was added after this comparison: most of its magnets, ordered alloys and semimetals, every crystal of over 24 atoms, and those with Pr, Nd or a noble gas.", "properties": {"valence offset": {"bar": "missed, with a mean error in a change of 0.92 eV, against a bar of 0.35 and 1.76 for predicting no change", "least_change_taken_as_resolved": "0.95 eV"}, "conduction offset": {"bar": "missed, with a mean error in a change of 0.70 eV, against a bar of 0.35 and 1.42 for predicting no change", "least_change_taken_as_resolved": "0.95 eV"}}}, "known_limit": "Our DFT code often warns that a k-mesh, which is shifted off Γ, lacks the crystal's symmetry. For 107 bulk crystals with that warning, the HSE06 gaps were within 0.1 eV of VASP's. Its effect on the slabs is untested.", "warnings": ["HSE06 can miss a magnet's gap by over 1 eV. It makes those of iron(III)'s and chromium(III)'s oxides too wide, and those of manganese(II)'s compounds too narrow.", "Nothing tests how far the two crystals would react in time, or whether this interface could be grown. Other faces, endings or oxygen contents can give very different values."], "caution": "Some of these results are doubtful; see the notes after them.", "substrate": {"formula": "MnTiO3", "space_group": "R-3", "lattice_lengths_A": [5.113, 5.113, 14.144], "face": "(10-14)", "cells_in_the_ending": 1, "outer_planes_before_relaxing": "O, O₂ at 0.7 Å, MnTi at 1.0 Å, MnTi at 1.5 Å (the cut goes through a plane of O₂, and leaves it partly filled, with O)", "on_the_relaxed_bare_face": "each element's outermost atom lies at a depth of 0.0 Å for O, 0.9 Å for Ti and 1.0 Å for Mn", "space_group_note": "The group is that without the spins. The cell was relaxed in a magnetic order of lower symmetry.", "hse06_gap_eV": 3.36, "r2scan_rvv10_gap_without_spin_orbit_coupling_eV": 1.86, "spin_orbit_coupling_included": false, "bare_ionisation_energy_eV": 6.51, "bare_electron_affinity_eV": 3.15}, "film": {"formula": "ZnP2", "space_group": "P4_32_12", "lattice_lengths_A": [5.037, 5.037, 18.366], "face": "(001)", "cells_in_the_ending": 1, "outer_planes_before_relaxing": "ZnP, P₂ at 1.4 Å, ZnP at 2.7 Å", "on_the_relaxed_bare_face": "each element's outermost atom lies at a depth of 0.0 Å for P and 0.4 Å for Zn", "note": "The lattice lengths are the unstrained crystal's, and the bare levels the strained film's.", "hse06_gap_eV": 2.12, "r2scan_rvv10_gap_without_spin_orbit_coupling_eV": 1.59, "spin_orbit_coupling_included": true, "bare_ionisation_energy_eV": 5.42, "bare_electron_affinity_eV": 3.3}, "fit": "3 cells of ZnP₂(001) on 2 of MnTiO₃(10-14), with [100] along [1-210], in 77.3 Å² and 212 atoms; the film is strained by +1.5% and +0.0% in the plane and −0.5% along its normal", "values": {"valence_offset_eV": 1.29, "conduction_offset_eV": 0.06, "work_of_separation_J_per_m2": 0.76, "shortest_distance_across_A": 1.95, "interface_dipole_eV": 0.21, "alignment": "between types I and II, as the two conduction edges are nearly level"}, "standard_errors": {}, "definitions": {"valence_offset_eV": "The film's valence edge less the substrate's.", "conduction_offset_eV": "The film's conduction edge less the substrate's.", "work_of_separation_J_per_m2": "The energy to part the interface into two relaxed slabs, with the film still strained.", "shortest_distance_across_A": "The shortest distance between an atom of the substrate and one of the film.", "interface_dipole_eV": "How far joining raises the film's levels against the substrate's, from where a common vacuum level puts them."}, "search": ["the learned potential PET-MAD, with D3's dispersion, relaxed 32 placings, and has a work of separation of 0.79 J/m² for this one", "MnTiO₃ ends, before relaxing and in one cell of its face, in O, O₂ at 0.7 Å, MnTi at 1.0 Å, MnTi at 1.5 Å (the cut goes through a plane of O₂, and leaves it partly filled, with O)", "ZnP₂ ends, before relaxing and in one cell of its face, in ZnP, P₂ at 1.4 Å, ZnP at 2.7 Å", "ZnP₂ is chiral, and the search may have laid it in either hand", "the potential has no spin, and was given Mg in place of Mn"], "other_endings": [], "bonding": "shortest distance across 1.95 Å (Zn–O, the film's atom first); contacts within 1.17 times their covalent radii and 0.7 Å of both atoms' shortest: Zn–O 3.9 per nm² at 1.95–2.10 Å, P–Mn 1.3 per nm² at 2.66 Å, P–Ti 1.3 per nm² at 2.85 Å", "magnetism": ["bulk MnTiO₃ is antiferromagnetic, with 4.4 µB on Mn, which came lowest from 8 collinear starts in VASP's r²SCAN before it was relaxed, though another nearly ties with it; longer and non-collinear orders weren't tried, and the real crystal's may differ", "in our DFT code's spheres, which differ from VASP's, its magnetic atoms nearest the interface have 3.8 to 4.0 µB on Mn, against 4.0 µB on Mn at the bare face; inside the slab they have 4.0 µB on Mn", "MnTiO₃'s cells are counted as magnetic ones, and its slab's moments needn't cancel", "with spins started as in the bulk, the joined cell has 0.0 µB, and its parts 0.0"], "moments_of_the_structures_atoms_bohr_magnetons": [0.01, -0.01, 0.01, -0.01, 3.87, -3.9, -0.0, -0.0, 0.02, -0.0, 0.02, 0.0, -0.02, 0.02, 3.94, -3.93, -0.02, -0.0, -0.0, -0.01, 0.0, -0.0, 0.0, 0.02, 4.02, -3.98, -0.02, -0.0, 0.0, -0.0, 0.0, -0.0, 0.0, 0.01, 4.04, -4.04, -0.01, -0.0, 0.0, -0.0, 0.0, -0.0, 0.0, 0.01, 4.02, -4.03, -0.01, -0.0, 0.0, -0.01, 0.0, -0.0, 0.0, 0.0, 4.04, -4.0, -0.02, 0.0, 0.0, -0.02, 0.0, -0.02, 0.01, -0.01, 3.93, -3.85, 0.02, -0.01, 0.02, -0.0, 0.01, -0.01, 0.01, -0.01, 3.87, -3.9, -0.0, -0.0, 0.02, -0.0, 0.02, 0.0, -0.02, 0.02, 3.94, -3.93, -0.02, -0.0, -0.0, -0.01, 0.0, -0.0, 0.0, 0.02, 4.02, -3.98, -0.02, -0.0, 0.0, -0.0, 0.0, -0.0, 0.0, 0.01, 4.04, -4.04, -0.01, -0.0, 0.0, -0.01, 0.0, -0.01, 0.0, 0.02, 4.04, -4.04, -0.02, -0.0, 0.0, -0.0, 0.0, -0.0, 0.0, 0.02, 3.98, -3.98, -0.0, 0.01, 0.0, -0.01, 0.0, -0.01, 0.01, -0.0, 3.98, -4.0, 0.0, -0.03, 0.02, -0.01, 0.0, 0.0, 0.0, -0.0, 0.0, 0.0, 0.0, -0.0, 0.0, -0.0, -0.0, -0.0, -0.0, 0.0, -0.0, -0.0, 0.0, -0.0, -0.0, -0.0, -0.0, -0.0, 0.01, 0.0, 0.0, 0.0, 0.0, -0.0, -0.0, -0.0, 0.0, 0.0, 0.0, 0.0, 0.0, 0.0, 0.0, 0.0, 0.0, 0.0, 0.0, 0.0, 0.0, 0.0, 0.0, 0.01, 0.0, -0.0, 0.0, 0.0, 0.0, -0.0, -0.0, 0.0, -0.0, 0.0, 0.0, -0.0, 0.0, -0.0, 0.0, -0.0, -0.0, -0.0, -0.0, 0.0, -0.0, -0.0, 0.0, -0.0, -0.0, -0.0], "structure": {"cell_A": [[5.113, 0.0, 0.0], [0.0, 15.111, 0.0], [0.0, 0.0, 50.4]], "symbols": "O O O Ti Mn Mn Ti O O O O O O Ti Mn Mn Ti O O O O O O Ti Mn Mn Ti O O O O O O Ti Mn Mn Ti O O O O O O Ti Mn Mn Ti O O O O O O Ti Mn Mn Ti O O O O O O Ti Mn Mn Ti O O O O O O Ti Mn Mn Ti O O O O O O Ti Mn Mn Ti O O O O O O Ti Mn Mn Ti O O O O O O Ti Mn Mn Ti O O O O O O Ti Mn Mn Ti O O O O O O Ti Mn Mn Ti O O O O O O Ti Mn Mn Ti O O O Zn P P P P Zn Zn P P P P Zn Zn P P P P Zn Zn P P P P Zn Zn P P P P Zn Zn P P P P Zn Zn P P P P Zn Zn P P P P Zn Zn P P P P Zn Zn P P P P Zn Zn P P P P Zn Zn P P P P Zn", "substrate_atoms": 140, "positions_from_the_learned_potential_A": [[1.53, 0.28, 6.95], [0.66, 5.16, 7.64], [4.29, 1.34, 7.6], [0.18, 6.93, 7.92], [0.11, 3.09, 8.07], [2.47, 4.79, 8.49], [2.66, 0.87, 8.22], [3.45, 6.57, 8.53], [1.96, 2.7, 8.59], [1.03, 7.47, 9.43], [4.1, 3.84, 9.55], [3.28, 1.13, 10.29], [1.7, 4.78, 10.36], [2.58, 2.81, 10.59], [2.58, 6.68, 10.6], [0.01, 0.62, 11.03], [0.01, 4.41, 11.03], [0.87, 2.48, 11.3], [4.42, 6.12, 11.33], [3.57, 3.41, 12.07], [1.56, 7.3, 12.25], [0.68, 4.62, 12.94], [4.24, 0.66, 12.98], [5.11, 6.35, 13.26], [5.11, 2.52, 13.32], [2.56, 4.11, 13.69], [2.56, 0.29, 13.75], [3.43, 5.97, 14.02], [1.88, 2.02, 14.06], [1.0, 6.89, 14.76], [4.11, 3.2, 15.01], [3.24, 0.52, 15.7], [1.68, 4.12, 15.75], [2.56, 2.25, 16.02], [2.56, 5.98, 16.08], [5.11, 0.02, 16.45], [5.11, 3.75, 16.51], [0.88, 1.88, 16.78], [4.43, 5.48, 16.83], [3.56, 2.8, 17.52], [1.56, 6.66, 17.77], [0.68, 3.98, 18.47], [4.24, 0.03, 18.51], [5.11, 5.71, 18.78], [5.11, 1.89, 18.84], [2.56, 3.48, 19.21], [2.56, 7.21, 19.27], [3.43, 5.34, 19.55], [1.88, 1.38, 19.59], [1.02, 6.27, 20.29], [4.09, 2.59, 20.45], [3.26, 7.45, 21.26], [1.69, 3.54, 21.22], [2.55, 1.6, 21.47], [2.54, 5.4, 21.53], [0.01, 6.9, 21.91], [0.0, 3.17, 21.9], [0.84, 1.25, 22.14], [4.42, 4.9, 22.23], [3.56, 2.16, 22.95], [1.51, 6.12, 23.2], [0.59, 3.28, 23.88], [4.12, 6.95, 24.12], [4.94, 5.05, 24.19], [0.0, 1.26, 24.04], [2.43, 2.79, 24.46], [2.35, 6.53, 24.79], [3.35, 4.52, 24.8], [1.83, 0.84, 24.78], [1.01, 5.38, 25.61], [1.53, 7.83, 6.95], [0.66, 12.71, 7.64], [4.29, 8.9, 7.6], [0.18, 14.48, 7.92], [0.11, 10.65, 8.07], [2.47, 12.35, 8.49], [2.66, 8.43, 8.22], [3.45, 14.13, 8.53], [1.96, 10.25, 8.59], [1.03, 15.02, 9.43], [4.1, 11.39, 9.55], [3.28, 8.68, 10.29], [1.7, 12.34, 10.36], [2.58, 10.36, 10.59], [2.58, 14.24, 10.6], [0.01, 8.18, 11.03], [0.01, 11.96, 11.03], [0.87, 10.03, 11.3], [4.42, 13.67, 11.33], [3.57, 10.97, 12.07], [1.56, 14.85, 12.25], [0.68, 12.18, 12.94], [4.24, 8.22, 12.98], [5.11, 13.9, 13.26], [5.11, 10.08, 13.32], [2.56, 11.67, 13.69], [2.56, 7.84, 13.75], [3.43, 13.53, 14.02], [1.88, 9.57, 14.06], [1.0, 14.45, 14.76], [4.11, 10.76, 15.01], [3.24, 8.08, 15.7], [1.68, 11.68, 15.75], [2.56, 9.81, 16.02], [2.56, 13.54, 16.08], [5.11, 7.57, 16.45], [5.11, 11.3, 16.51], [0.88, 9.43, 16.78], [4.43, 13.03, 16.83], [3.56, 10.35, 17.52], [1.56, 14.22, 17.77], [0.68, 11.54, 18.47], [4.24, 7.58, 18.51], [5.11, 13.27, 18.78], [5.11, 9.44, 18.84], [2.56, 11.03, 19.21], [2.56, 14.76, 19.27], [3.43, 12.89, 19.55], [1.88, 8.94, 19.59], [1.02, 13.81, 20.27], [4.11, 10.11, 20.52], [3.26, 15.0, 21.19], [1.69, 11.06, 21.24], [2.56, 9.14, 21.55], [2.57, 12.92, 21.45], [5.11, 14.49, 21.85], [0.02, 10.71, 21.96], [0.84, 8.78, 22.27], [4.42, 12.41, 22.22], [3.51, 9.72, 23.11], [1.54, 13.65, 23.01], [0.65, 10.91, 23.97], [4.25, 14.59, 23.83], [5.05, 12.72, 24.16], [5.11, 8.77, 24.12], [2.53, 10.66, 24.64], [2.45, 14.27, 24.45], [3.4, 12.44, 24.81], [1.57, 8.22, 25.28], [1.06, 13.35, 25.48], [2.88, 11.66, 43.05], [1.27, 8.26, 43.45], [2.27, 9.64, 42.1], [4.9, 7.29, 42.08], [3.96, 8.84, 40.88], [0.53, 10.52, 40.73], [3.17, 7.92, 38.89], [1.46, 11.3, 38.74], [4.99, 12.18, 37.55], [2.33, 9.66, 37.51], [0.75, 8.78, 36.33], [4.14, 10.44, 36.18], [1.68, 8.0, 34.33], [3.38, 11.35, 34.17], [2.47, 9.78, 32.97], [5.03, 12.22, 32.96], [0.84, 10.67, 31.74], [4.27, 9.01, 31.65], [1.57, 11.53, 29.64], [3.3, 8.21, 29.73], [4.86, 7.26, 28.59], [2.49, 9.74, 28.36], [4.02, 10.49, 27.06], [0.75, 8.8, 27.11], [2.88, 1.58, 43.05], [1.27, 13.29, 43.45], [2.27, 14.68, 42.1], [4.9, 12.33, 42.08], [3.96, 13.88, 40.88], [0.53, 0.45, 40.73], [3.17, 12.96, 38.89], [1.46, 1.23, 38.74], [4.99, 2.11, 37.55], [2.33, 14.7, 37.51], [0.75, 13.82, 36.33], [4.14, 0.37, 36.18], [1.68, 13.04, 34.33], [3.38, 1.28, 34.17], [2.47, 14.81, 32.97], [5.03, 2.15, 32.96], [0.81, 0.57, 31.74], [4.22, 13.97, 31.56], [1.63, 1.48, 29.71], [3.32, 13.18, 29.52], [4.86, 12.23, 28.3], [2.53, 14.9, 28.31], [4.06, 0.77, 27.08], [0.58, 14.16, 27.19], [2.88, 6.62, 43.05], [1.27, 3.22, 43.45], [2.27, 4.6, 42.1], [4.9, 2.25, 42.08], [3.96, 3.81, 40.88], [0.53, 5.48, 40.73], [3.17, 2.89, 38.89], [1.46, 6.26, 38.74], [4.99, 7.14, 37.55], [2.33, 4.62, 37.51], [0.75, 3.74, 36.33], [4.14, 5.4, 36.18], [1.68, 2.96, 34.33], [3.38, 6.32, 34.17], [2.47, 4.74, 32.97], [5.03, 7.19, 32.96], [0.79, 5.59, 31.81], [4.23, 3.91, 31.62], [1.59, 6.57, 29.89], [3.34, 3.13, 29.62], [4.96, 2.33, 28.37], [2.41, 4.83, 28.57], [3.79, 5.86, 27.3], [0.51, 4.38, 27.29]], "relaxed_positions_A": [[1.53, 0.28, 6.95], [0.66, 5.16, 7.64], [4.29, 1.34, 7.6], [0.18, 6.93, 7.92], [0.11, 3.09, 8.07], [2.47, 4.79, 8.49], [2.66, 0.87, 8.22], [3.45, 6.57, 8.53], [1.96, 2.7, 8.59], [1.03, 7.47, 9.43], [4.1, 3.84, 9.55], [3.28, 1.13, 10.29], [1.7, 4.78, 10.36], [2.58, 2.81, 10.59], [2.58, 6.68, 10.6], [0.01, 0.62, 11.03], [0.01, 4.41, 11.03], [0.87, 2.48, 11.3], [4.42, 6.12, 11.33], [3.57, 3.41, 12.07], [1.56, 7.3, 12.25], [0.68, 4.62, 12.94], [4.24, 0.66, 12.98], [5.11, 6.35, 13.26], [5.11, 2.52, 13.32], [2.56, 4.11, 13.69], [2.56, 0.29, 13.75], [3.43, 5.97, 14.02], [1.88, 2.02, 14.06], [1.0, 6.89, 14.76], [4.11, 3.2, 15.01], [3.24, 0.52, 15.7], [1.68, 4.12, 15.75], [2.56, 2.25, 16.02], [2.56, 5.98, 16.08], [5.11, 0.02, 16.45], [5.11, 3.75, 16.51], [0.88, 1.88, 16.78], [4.43, 5.48, 16.83], [3.56, 2.8, 17.52], [1.56, 6.66, 17.77], [0.68, 3.98, 18.47], [4.24, 0.03, 18.51], [5.11, 5.71, 18.78], [5.11, 1.89, 18.84], [2.56, 3.48, 19.21], [2.56, 7.21, 19.27], [3.43, 5.34, 19.55], [1.88, 1.38, 19.59], [1.01, 6.27, 20.27], [4.1, 2.58, 20.51], [3.24, 7.46, 21.25], [1.68, 3.52, 21.26], [2.55, 1.63, 21.51], [2.54, 5.37, 21.65], [0.01, 6.93, 21.95], [0.01, 3.12, 22.0], [0.86, 1.27, 22.21], [4.45, 4.87, 22.28], [3.54, 2.16, 23.0], [1.5, 6.11, 23.3], [0.61, 3.29, 23.95], [4.11, 6.92, 24.2], [4.98, 5.05, 24.26], [-0.07, 1.26, 24.34], [2.47, 2.74, 24.69], [2.38, 6.5, 24.92], [3.35, 4.51, 24.84], [1.83, 0.82, 24.89], [1.01, 5.38, 25.68], [1.53, 7.83, 6.95], [0.66, 12.71, 7.64], [4.29, 8.9, 7.6], [0.18, 14.48, 7.92], [0.11, 10.65, 8.07], [2.47, 12.35, 8.49], [2.66, 8.43, 8.22], [3.45, 14.13, 8.53], [1.96, 10.25, 8.59], [1.03, 15.02, 9.43], [4.1, 11.39, 9.55], [3.28, 8.68, 10.29], [1.7, 12.34, 10.36], [2.58, 10.36, 10.59], [2.58, 14.24, 10.6], [0.01, 8.18, 11.03], [0.01, 11.96, 11.03], [0.87, 10.03, 11.3], [4.42, 13.67, 11.33], [3.57, 10.97, 12.07], [1.56, 14.85, 12.25], [0.68, 12.18, 12.94], [4.24, 8.22, 12.98], [5.11, 13.9, 13.26], [5.11, 10.08, 13.32], [2.56, 11.67, 13.69], [2.56, 7.84, 13.75], [3.43, 13.53, 14.02], [1.88, 9.57, 14.06], [1.0, 14.45, 14.76], [4.11, 10.76, 15.01], [3.24, 8.08, 15.7], [1.68, 11.68, 15.75], [2.56, 9.81, 16.02], [2.56, 13.54, 16.08], [5.11, 7.57, 16.45], [5.11, 11.3, 16.51], [0.88, 9.43, 16.78], [4.43, 13.03, 16.83], [3.56, 10.35, 17.52], [1.56, 14.22, 17.77], [0.68, 11.54, 18.47], [4.24, 7.58, 18.51], [5.11, 13.27, 18.78], [5.11, 9.44, 18.84], [2.56, 11.03, 19.21], [2.56, 14.76, 19.27], [3.43, 12.89, 19.55], [1.88, 8.94, 19.59], [1.0, 13.8, 20.26], [4.11, 10.1, 20.58], [3.23, 15.01, 21.19], [1.68, 11.02, 21.29], [2.57, 9.17, 21.59], [2.58, 12.87, 21.53], [5.09, 14.55, 21.89], [0.02, 10.66, 22.06], [0.87, 8.78, 22.33], [4.45, 12.38, 22.29], [3.52, 9.71, 23.14], [1.54, 13.65, 23.1], [0.66, 10.91, 24.04], [4.22, 14.57, 23.9], [5.04, 12.71, 24.22], [5.09, 8.74, 24.28], [2.55, 10.57, 24.85], [2.44, 14.22, 24.57], [3.39, 12.44, 24.9], [1.63, 8.21, 25.36], [1.03, 13.33, 25.56], [2.89, 11.64, 43.1], [1.28, 8.24, 43.5], [2.28, 9.63, 42.15], [4.91, 7.28, 42.13], [3.97, 8.83, 40.93], [0.54, 10.51, 40.78], [3.18, 7.91, 38.94], [1.47, 11.29, 38.79], [5.0, 12.17, 37.6], [2.34, 9.65, 37.56], [0.76, 8.77, 36.38], [4.15, 10.43, 36.23], [1.7, 7.99, 34.38], [3.39, 11.34, 34.22], [2.48, 9.76, 33.02], [5.04, 12.21, 33.01], [0.86, 10.66, 31.79], [4.28, 9.0, 31.71], [1.57, 11.53, 29.7], [3.31, 8.23, 29.77], [4.84, 7.26, 28.59], [2.48, 9.75, 28.41], [4.0, 10.49, 27.08], [0.74, 8.82, 27.16], [2.89, 1.57, 43.1], [1.28, 13.28, 43.5], [2.28, 14.67, 42.15], [4.91, 12.31, 42.13], [3.97, 13.87, 40.93], [0.54, 0.43, 40.78], [3.18, 12.95, 38.94], [1.47, 1.21, 38.79], [5.0, 2.1, 37.6], [2.34, 14.69, 37.56], [0.76, 13.81, 36.38], [4.15, 0.36, 36.23], [1.7, 13.02, 34.38], [3.39, 1.27, 34.22], [2.48, 14.8, 33.02], [5.04, 2.14, 33.01], [0.84, 0.57, 31.79], [4.24, 13.97, 31.61], [1.63, 1.49, 29.76], [3.32, 13.2, 29.55], [4.84, 12.22, 28.35], [2.52, 14.9, 28.33], [4.05, 0.78, 27.09], [0.56, 14.15, 27.27], [2.89, 6.61, 43.1], [1.28, 3.21, 43.5], [2.28, 4.59, 42.15], [4.91, 2.24, 42.13], [3.97, 3.79, 40.93], [0.54, 5.47, 40.78], [3.18, 2.88, 38.94], [1.47, 6.25, 38.79], [5.0, 7.13, 37.6], [2.34, 4.61, 37.56], [0.76, 3.73, 36.38], [4.15, 5.39, 36.23], [1.7, 2.95, 34.38], [3.39, 6.3, 34.22], [2.48, 4.73, 33.02], [5.04, 7.18, 33.01], [0.82, 5.59, 31.85], [4.25, 3.91, 31.66], [1.59, 6.58, 29.92], [3.36, 3.14, 29.65], [4.96, 2.32, 28.39], [2.39, 4.82, 28.6], [3.75, 5.85, 27.33], [0.48, 4.36, 27.34]], "largest_force_eV_per_A": 0.053}, "notes_on_the_results": {"warnings": ["MnTiO₃'s bare levels, and so the dipole, are those of its partly filled plane, and may be far from a real surface's. So may the line-up, where the crystals hardly bond."]}, "run_times": ["structure search with the learned potential PET-MAD and D3 (212 atoms): 566 s on 16 vCPUs (AMD EPYC).", "r²SCAN+rVV10 potentials and edges of a bulk crystal in our DFT code, 2 runs (10 to 24 atoms): 7 to 14 s each on 16 vCPUs (AMD EPYC).", "HSE06 band edges of a bulk crystal in our DFT code (10 atoms): 20 s on 16 vCPUs (AMD EPYC).", "HSE06 band edges of a bulk crystal in our DFT code (24 atoms): 18 s on 60 vCPUs (AMD EPYC).", "r²SCAN+rVV10 relaxation of a slab in our DFT code (212 atoms): 1,726 s on 60 vCPUs (Intel Xeon).", "r²SCAN+rVV10 single point of a slab in our DFT code (212 atoms): 329 s on 60 vCPUs (Intel Xeon).", "r²SCAN+rVV10 relaxation of a slab in our DFT code, 2 runs (72 to 140 atoms): 91 to 746 s each on 16 vCPUs (Intel Xeon).", "r²SCAN+rVV10 single point of a slab in our DFT code, 2 runs (72 to 140 atoms): 41 to 254 s each on 16 vCPUs (Intel Xeon)."]}